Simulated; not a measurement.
{"property": "binding of a point defect to a dislocation", "host": "Ta", "host_structure": "bcc", "dislocation": "1/2⟨111⟩ screw dislocation", "burgers_vector": "1/2⟨111⟩, 2.84 Å long", "line": "⟨111⟩", "defect": "Ti in place of Ta", "series": ["Substitutes for Ta, and its vacancy, at the 1/2⟨111⟩ screw dislocation in Ta, by defect", "Ti in place of Ta at the dislocations of Ta, by dislocation", "Substitutional Ti at the 1/2⟨111⟩ screw dislocation in bcc elements, by host"], "definition": "The defect's energy in the perfect crystal less that at its best place found at the core, each over the same cell without it, so that a positive value means attraction. The defect is defined by the atoms added and removed, and may take any shape.", "cell": "A periodic cell of 405 atoms, 8.5 Å long along the line, has two straight dislocations of opposite sign. Each lies 20 Å from the nearest other, and the cell was strained to cancel its mean normal stresses across the line, which leaves shear stresses of up to 0.2 GPa. One dislocation takes the defect.", "method": "Plane-wave PAW DFT in our DFT code, at 0 K, with no vibrations or spin–orbit coupling. Every run has a cutoff of 330 eV (the middle of its fade, and below the program's default for many elements), with our DFT code's larger frozen core for Ta, and Gaussian smearing of 0.25 eV. PBEsol relaxed the structures, at its own lattice. The values in r²SCAN and RPBE are single points on those, scaled to each one's own volume. Each supercell's energy follows our DFT code's search for lower electronic states, magnetic ones included. The reference is a perfect supercell of 216 atoms with the same length along the line. Forces are under 0.02 eV/Å, with the atoms over 11 Å across the line from the defect held, on a 1×1×2 k-mesh that is shifted by a quarter step. Half-shifted meshes of 2×2×7 and 3×3×7 in the two cells, run from the same moments with no new search, change PBEsol's binding by -0.01 eV, which is added to each method's value. They also decide between places within 0.08 eV.", "search": "At the core the learned potential PET-MAD made 29 relaxations, from unlike sites and from random leaps. DFT relaxed 5 structures: the lowest of those and some sites picked for their strain or bonding. The perfect crystal was searched likewise, with 1 in DFT.", "known_errors": "This kind of calculation narrowly missed its check against measurements. r²SCAN gave 9 of 13 bindings within a factor of 1.5 (median error 18%), while H in Al, N in Fe, O in Ta and Ag in Al were 36 to 70% too weak. Differences between like cases had 13 of 16 signs right, but a median error of 53%, where 50% was allowed. That covers only the hosts Al, Fe, Ni, Cu, Ag, Ta and W. In a test with embedded-atom potentials, this cell bound a vacancy 1% more strongly in W and 7% more strongly in Fe than a cell over twice as wide. In 5 DFT repeats, a line at least half as long again changed the binding by 0.015 eV (3%) on average. In 11 random cases, a search twice as wide and from another seed changed none by over 0.03 eV (3%). On nine bindings in Al, Cu, Mo and W, eight of them in smaller cells, r²SCAN in VASP differed by 0.012 eV (2%) on average, and by at most 0.035 eV (9%). On 27 in Al, Nb and Ta it differed by 0.029 eV (4%) on average, and most for Fe, whose moments differed too: by 0.12 eV (14%) in Ta, and by 0.23 eV in Nb, where our DFT code found no binding. In 58 tests of r²SCAN, PBEsol and RPBE on small cells, these settings gave forces within 0.5% of those at 600 eV with the default cores.", "binding_energy_eV": {"PBEsol": 0.17, "r²SCAN": 0.16, "RPBE": 0.15}, "agreement": "All find attraction. They span 0.02 eV, or 13% of their mean size.", "by_place": {"about": "PBEsol's binding at each unlike place that it relaxed, on the relaxations' mesh, plus the finer meshes' change of the best place's binding. So the other rows can be 0.1 eV off.", "columns": ["x from the core's middle (Å)", "y", "the clean site's volume (% over the crystal's)", "nearest atoms", "binding (eV)"], "rows": [[-0.2, 1.4, 2.5, "12 Ta at 2.76–3.34 Å", 0.17], [2.6, 1.5, 0.6, "12 Ta at 2.76–3.30 Å", 0.13], [-1.6, -5.6, -0.3, "14 Ta at 2.77–3.40 Å", 0.03], [-9.6, -10.2, 0.1, "14 Ta at 2.84–3.29 Å", 0.01, "between the dislocations"]]}, "structures_in_PBEsol": {"about": "Of the main states. Atoms are given in Å from the guest, with z along the line, and at the core y normal to {110}. The crystal's nearest neighbours are 2.84 Å apart. A Löwdin charge depends on its basis, and suits only a comparison of the two places.", "clean_core": {"atoms_unlike_the_crystal's_by_common_neighbour_analysis_in_2.84_ang_of_line": {"other": 3}}, "at_the_core": {"ang_from_the_core's_middle": 1.4, "clean_site's_Voronoi_volume_percent_over_the_crystal's": 2.5, "nearest_atoms": "12 Ta at 2.76–3.34 Å", "ang_off_its_site": 0.01, "host_atoms_that_moved_over_0.3_bonds": 0, "Lowdin_charge_e": 0.37, "moment_added_to_the_cell_muB": 0.0, "atoms": ["Ti 0.00 0.00 0.00", "Ta -2.73 0.02 -0.44", "Ta 2.73 0.02 0.42", "Ta -0.01 -0.01 2.84", "Ta 0.01 -0.01 -2.84", "Ta 1.34 -2.34 0.90", "Ta -1.33 -2.33 -0.95", "Ta -1.36 2.29 1.13", "Ta 1.36 2.29 -1.14", "Ta 1.36 2.30 1.70", "Ta -1.35 2.30 -1.71", "Ta -1.34 -2.35 1.89", "Ta 1.35 -2.36 -1.94", "Ta -2.75 0.01 2.40", "Ta 2.76 0.01 -2.42", "Ta 2.74 0.01 3.26"]}, "in_the_perfect_crystal": {"nearest_atoms": "14 Ta at 2.84–3.27 Å", "ang_off_its_site": 0.0, "host_atoms_that_moved_over_0.3_bonds": 0, "Lowdin_charge_e": 0.39, "moment_added_to_the_cell_muB": 0.0, "atoms": ["Ti 0.00 0.00 0.00", "Ta 1.34 -2.32 -0.95", "Ta -2.68 0.00 -0.95", "Ta -1.34 2.32 0.95", "Ta 2.68 0.00 0.95", "Ta -1.34 -2.32 0.95", "Ta 0.00 0.00 -2.84", "Ta 0.00 0.00 2.84", "Ta 1.34 2.32 -0.95", "Ta -1.33 -2.31 -1.89", "Ta 1.33 2.31 1.89", "Ta 1.33 -2.31 1.89", "Ta -2.67 0.00 1.89", "Ta -1.33 2.31 -1.89", "Ta 2.67 0.00 -1.89"]}}, "run_times": ["PBEsol relaxation of the host alone in the dipole's cell, with a search for lower electronic states, in our DFT code (405 atoms): 93 s on one H100.", "a search of a defect's sites and shapes, with the learned potential PET-MAD, 2 runs (216 to 405 atoms): 51 to 58 s each on 16 vCPUs (Intel Xeon).", "PBEsol relaxation of the defect in the dipole's cell, with a search for lower electronic states, in our DFT code, 5 runs (405 atoms): 88 to 94 s each on one H100.", "PBEsol single point of the host alone in the dipole's cell, on a finer mesh, in our DFT code (405 atoms): 29 s on one H200.", "PBEsol single point of the defect in the dipole's cell, on a finer mesh, in our DFT code, 2 runs (405 atoms): 28 to 29 s each on one H100.", "r²SCAN single point of the defect in the dipole's cell, with a search for lower electronic states, in our DFT code (405 atoms): 144 s on one H100.", "r²SCAN single point of the host alone in the dipole's cell, with a search for lower electronic states, in our DFT code (405 atoms): 117 s on one H200.", "RPBE single point of the defect in the dipole's cell, with a search for lower electronic states, in our DFT code (405 atoms): 74 s on one H100.", "RPBE single point of the host alone in the dipole's cell, with a search for lower electronic states, in our DFT code (405 atoms): 63 s on one H200.", "PBEsol relaxation of the host alone in the perfect supercell, with a search for lower electronic states, in our DFT code (216 atoms): 680 s on 16 vCPUs (AMD EPYC).", "PBEsol relaxation of the defect in the perfect supercell, with a search for lower electronic states, in our DFT code (216 atoms): 863 s on 16 vCPUs (AMD EPYC).", "PBEsol single point of the host alone in the perfect supercell, on a finer mesh, in our DFT code (216 atoms): 20 s on one H200.", "PBEsol single point of the defect in the perfect supercell, on a finer mesh, in our DFT code (216 atoms): 19 s on one H100.", "r²SCAN single point of the defect in the perfect supercell, with a search for lower electronic states, in our DFT code (216 atoms): 1,617 s on 16 vCPUs (AMD EPYC).", "r²SCAN single point of the host alone in the perfect supercell, with a search for lower electronic states, in our DFT code (216 atoms): 1,587 s on 16 vCPUs (AMD EPYC).", "RPBE single point of the defect in the perfect supercell, with a search for lower electronic states, in our DFT code (216 atoms): 762 s on 16 vCPUs (AMD EPYC).", "RPBE single point of the host alone in the perfect supercell, with a search for lower electronic states, in our DFT code (216 atoms): 688 s on 16 vCPUs (AMD EPYC)."]}